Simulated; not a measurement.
{"formula": "LaAgPoS", "space_group": "R-3m", "property": "band gap", "method": {"name": "HSE06, without phonons or spin–orbit coupling, but for the values that name the coupling", "program": "dft", "known_error": "We have no test against measurement on compounds of Po or At, and in our tests on 56 of Tl, Pb or Bi, HSE06 without spin–orbit coupling missed the measured gap by 0.5 eV on average, and was usually too wide."}, "notes": ["HSE06's band edges were sought on its k-mesh, at points where the ground state's bands lie at or near their edges, and where its own levels pointed to a narrower gap. So a place that symmetry doesn't fix is usually taken from those bands, and is only rough.", "The change that spin–orbit coupling makes to the gap is from HSE06 made self-consistent with it.", "In our tests on 16 gaps under 4 eV, HSE06 with the coupling was 0.2 eV narrower than measured on average, and it can be 1 eV narrower in an ionic crystal.", "Coordinates of k are in the reciprocal axes of the conventional cell.", "The remaining notes are on the crystal's structure and ground state.", "Nearly all the compounds of Po from which the hull is built are copies of like elements' compounds, so a missing competing phase is likelier than usual."], "structure": {"cell": {"a": 4.73, "c": 35.89}, "sites": [["La", "6c", 0, 0, 0.1159], ["Ag", "6c", 0, 0, 0.3087], ["Po", "6c", 0, 0, 0.3899], ["S", "6c", 0, 0, 0.1964]], "relaxed_in": "r²SCAN+rVV10", "starting_structure": "a guess, made by putting other elements into another crystal's structure, with its cell estimated from like compounds, by learned potentials and a fit to DFT's volumes"}, "values": {"band_gap_eV": 1.91, "gap_type": "indirect", "valence_top_at": "zone-boundary point k = (0, 0, 1.5)", "conduction_bottom_at": "near k = (0.3, 0.3, 0)", "least_direct_gap_eV": 2.02, "least_direct_gap_at": "Γ", "band_gap_with_spin_orbit_eV": 1.22, "least_direct_gap_with_spin_orbit_eV": 1.42}, "ground_state": {"method": "r²SCAN+rVV10", "program": "dft", "energy_above_hull_meV_per_atom": 56, "band_gap_eV": 1.49, "band_gap_with_spin_orbit_eV": 0.91, "magnetic_order": "none"}, "run_times": {"this_property": ["HSE06 single point with band energies, 2 runs (8 atoms): 22 s (16 k-points, bands at 2 k-points) and 72 s (100 k-points, bands at 3 k-points) on 16 vCPUs (Intel Xeon).", "HSE06+SOC single point with band energies (8 atoms, 16 k-points, bands at 2 k-points): 2.6 min on 16 vCPUs (Intel Xeon).", "Together these used 67 vCPU-minutes."]}}